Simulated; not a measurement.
{"property": "nucleation of a metal on a surface: a small cluster, flat against heaped", "metal": "Mg", "atoms": 5, "substrate": "Si(111), with one H on each top Si atom", "series": ["Mg clusters on Si(111), with one H on each top Si atom, by the number of atoms", "Clusters of 5 atoms on Si(111), with one H on each top Si atom, by the metal", "Clusters of 5 Mg atoms, by the substrate"], "slab": "The slab was cut from the bulk crystal, with 3 bilayers and an H-capped back. The lowest bilayer and its H are held. Its cell has 72 atoms.", "method": "Plane-wave PAW DFT, with a dipole correction, a 2×2 k-mesh and 0.03 eV of Gaussian smearing, from which the energies are extrapolated to none. r²SCAN+rVV10 (cutoff 510 eV) chose the structures. PBEsol (510 eV) and rev-vdW-DF2 (510 eV) relaxed those again wherever they give a value, with no wider search. All are on r²SCAN+rVV10's lattice. In the DFT code each final energy had a search for lower electronic states with collinear spins, which doesn't try every magnetic order. There is no spin–orbit, zero-point or thermal term, and no vibrations were calculated. The free atom is in each method's lowest state, which needn't be the real atom's.", "search": "The learned potentials PET-MAD-S v1.6.0 and PET-OMat-S v1.0.0 (with D3) and a third one relaxed 490 random, grown and altered starts, and any that split or came within 4.3 Å of its periodic image was dropped. r²SCAN+rVV10 at 450 eV on a 1×1 k-mesh shifted off Γ began to relax 20 of their low structures, and went on with 8, of which 6 had the full settings. A potential also chose some of the relaxations' steps, but every structure here ends on DFT's own forces (at most 0.06 eV/Å, or 0.08 in the other relaxed methods).", "definitions": "A cluster is heaped if an atom sits on top of others, or stands over 1.2 Å above one and clearly further from the slab, so an upright one counts. Any other is called flat, and can be tilted, puckered or even three-dimensional. Either may be a saddle. One under which a bond of the slab has parted counts apart, as reacted. Reactions, alloying and defects weren't searched for. But for their difference, the energies are of the lower of flat and heaped, and a positive binding is a gain.", "known_errors": "This method missed our own marks against measurements. In r²SCAN+rVV10, dimers' binding on metals had a median error of 47% (0.09 eV; always guessing the measured median gives 34%), too strong in 6 of 14, with the right sign in 10 of 11 changes over 0.1 eV. Lone atoms' binding, nearly all on metals, had a median error of 26% (0.53 eV; always guessing the measured median gives 15%), too strong in 21 of 26, with the right sign in 48 of 62 changes over 0.1 eV. Whether the flat cluster of six is the lower gave the observed wetting in 50 of 59 pairs, and wrongly said 'wets' in 9 and 'does not wet' in 0, while guessing that metals alone are wetted gets 50. No nitride, silica or passivated face was among these. A search of twice the effort from another seed, on 25 random pairs of this sort, ended over 0.1 eV lower for 8 of 129 structures and as much higher for 1 (by at most 1.2 eV, or 11% of that one's binding against free atoms). It found 6 forms that the first hadn't, and missed 3. With a denser mesh (and a metal one layer thicker) or a wider sheet, the binding per atom of 12 clusters of four against free atoms moved by at most 0.09 eV (2%). Heaped less flat moved by at most 0.11 eV (10% of its mean size), but for one case whose new search missed the lowest heap, by 2.0 eV.", "doubts": ["Some of these results are doubtful; see the notes after them."], "energies_eV": {"heaped less flat, for the whole cluster (positive if flat is lower)": {"r²SCAN+rVV10": -0.22, "rev-vdW-DF2": -0.07}, "binding per atom, against lone adatoms": {"r²SCAN+rVV10": 0.44, "PBEsol": 0.43, "rev-vdW-DF2": 0.25}, "binding of the last atom, against a lone adatom": {"r²SCAN+rVV10": 0.53, "PBEsol": 0.57, "rev-vdW-DF2": 0.33}, "energy per atom over the bulk metal": {"r²SCAN+rVV10": 1.27, "PBEsol": 1.16, "rev-vdW-DF2": 0.98}, "binding per atom, against free atoms": {"r²SCAN+rVV10": 0.54, "PBEsol": 0.56, "rev-vdW-DF2": 0.39}, "binding against two clusters, of 3 and 2 atoms": {"r²SCAN+rVV10": 1.11, "PBEsol": 0.87, "rev-vdW-DF2": 0.63}}, "agreement_on_the_sign": {"heaped less flat, for the whole cluster (positive if flat is lower)": "all 2 methods agree", "binding per atom, against lone adatoms": "all 3 methods agree"}, "changes_of_form": ["In PBEsol the flat cluster reacted with the surface.", "Of the flat structures that r²SCAN+rVV10 followed, 1 came too near its periodic image and 3 reacted with the surface. So the one that is given may be barely stable, or a saddle."], "reacted_over_the_lowest_intact_in_r²SCAN+rVV10_eV": -1.96, "structures_in_r²SCAN+rVV10": {"surface_cell_ang": [[11.53, 0.0], [-5.77, 9.99]], "flat": {"shape": "planar", "raised_atoms": 0, "distances_between_neighbours_ang": [3.0, 3.01, 3.11, 3.11, 3.24, 3.25, 3.27], "each_atom's_nearest_in_the_slab_ang": ["H 2.55, H 2.64", "H 2.66, H 2.76, H 3.04", "H 2.57, H 2.59", "H 2.38", "H 2.39"], "heights_over_the_clean_slab's_highest_atom_but_H_ang": [2.93, 3.28, 2.87, 3.57, 3.54], "largest_move_of_a_slab_atom_but_H_ang": 0.05, "bader_charge_e": 1.07, "atoms'_Hirshfeld_moments_muB": [0.0, 0.0, 0.0, 0.0, 0.0], "moment_of_the_cell_muB": 0.0, "highest_filled_and_lowest_empty_level_on_the_mesh_from_the_vacuum_eV": [-3.74, -3.43], "binding_within_the_cluster_lifted_off_and_frozen_eV": 1.39, "binding_of_that_frozen_cluster_to_the_slab_eV": 1.11, "distance_to_its_periodic_image_ang": 5.4, "atoms_from_its_middle_ang": ["Mg 1.65 1.56 -0.31", "Mg -0.02 -1.23 0.05", "Mg -1.59 1.59 -0.37", "Mg 3.07 -1.01 0.33", "Mg -3.10 -0.92 0.30"], "nearest_slab_atoms_ang": ["H 1.97 -0.53 -1.73", "H -1.89 -0.57 -1.73", "H 0.03 3.08 -1.74", "H 0.02 -3.66 -1.77", "H -3.89 3.11 -1.75", "H 3.94 3.11 -1.75", "H -5.74 -0.31 -1.72"]}, "heaped": {"shape": "three-dimensional", "raised_atoms": 1, "distances_between_neighbours_ang": [2.97, 2.99, 3.02, 3.18, 3.18, 3.19, 3.19, 3.27, 3.28], "each_atom's_nearest_in_the_slab_ang": ["H 5.14", "H 2.99", "H 2.42", "H 3.17, H 3.24, H 3.24", "H 3.00"], "heights_over_the_clean_slab's_highest_atom_but_H_ang": [6.17, 4.34, 3.38, 3.78, 4.35], "largest_move_of_a_slab_atom_but_H_ang": 0.04, "bader_charge_e": 0.39, "atoms'_Hirshfeld_moments_muB": [0.0, 0.1, 0.0, 0.0, -0.1], "moment_of_the_cell_muB": 0.0, "highest_filled_and_lowest_empty_level_on_the_mesh_from_the_vacuum_eV": [-3.69, -3.63], "binding_within_the_cluster_lifted_off_and_frozen_eV": 2.22, "binding_of_that_frozen_cluster_to_the_slab_eV": 0.5, "distance_to_its_periodic_image_ang": 6.1, "atoms_from_its_middle_ang": ["Mg -0.19 -0.11 1.77", "Mg 1.35 -2.35 -0.06", "Mg -1.18 -0.68 -1.02", "Mg 1.37 0.79 -0.62", "Mg -1.36 2.34 -0.06"], "nearest_slab_atoms_ang": ["H -2.48 -1.43 -2.92", "H 1.39 -1.48 -2.93", "H -0.59 1.95 -2.93", "H 3.27 1.89 -2.91"]}, "reacted": {"shape": "planar", "distances_between_neighbours_ang": [2.76, 2.76, 2.9, 2.9, 2.9, 3.19, 3.2], "each_atom's_nearest_in_the_slab_ang": ["H 2.04", "H 1.86, Si 2.76", "H 1.92", "H 1.86, Si 2.76", "H 1.92"], "heights_over_the_clean_slab's_highest_atom_but_H_ang": [2.75, 2.83, 2.43, 2.83, 2.43], "slab_bonds_parted": {"H–Si": 2}, "largest_move_of_a_slab_atom_but_H_ang": 0.23, "atoms'_Hirshfeld_moments_muB": [0.0, 0.0, 0.0, 0.0, 0.0], "moment_of_the_cell_muB": 0.0, "highest_filled_and_lowest_empty_level_on_the_mesh_from_the_vacuum_eV": [-3.9, -3.27], "distance_to_its_periodic_image_ang": 5.8, "atoms_from_its_middle_ang": ["Mg 1.16 -0.67 0.10", "Mg -2.03 -0.50 0.17", "Mg -0.70 -2.88 -0.22", "Mg -0.58 2.01 0.18", "Mg 2.15 2.04 -0.23"], "nearest_slab_atoms_ang": ["H 0.84 3.07 0.73", "H -2.25 -2.26 0.73", "H 2.50 -1.44 -1.24", "H 4.20 2.10 -1.20", "H 0.28 -4.69 -1.20", "Si 0.34 1.99 -2.43", "Si -1.56 -1.29 -2.43", "Si 2.29 -1.32 -2.73", "Si 4.18 2.05 -2.73", "Si 0.32 -4.65 -2.73", "H -3.57 2.06 -1.19", "Si 2.19 3.10 -3.41", "Si -1.59 -3.45 -3.41"]}}, "lone_adatom": {"binding_against_the_free_atom_eV": {"r²SCAN+rVV10": 0.11, "PBEsol": 0.12, "rev-vdW-DF2": 0.14}, "in_r²SCAN+rVV10": {"each_atom's_nearest_in_the_slab_ang": ["H 3.33"], "heights_over_the_clean_slab's_highest_atom_but_H_ang": [3.97], "largest_move_of_a_slab_atom_but_H_ang": 0.01, "bader_charge_e": 0.07, "atoms'_Hirshfeld_moments_muB": [0.0], "moment_of_the_cell_muB": 0.0, "highest_filled_and_lowest_empty_level_on_the_mesh_from_the_vacuum_eV": [-4.75, -3.68]}}, "free_atom's_unpaired_electrons": {"r²SCAN+rVV10": 0.0, "PBEsol": 0.0, "rev-vdW-DF2": 0.0, "HSE06+D3(BJ)": 0.0}, "bulk_metal_cohesive_energy_eV": {"r²SCAN+rVV10": 1.82, "PBEsol": 1.72, "rev-vdW-DF2": 1.37}, "clean_slab_in_r²SCAN+rVV10": {"band_edges_from_the_vacuum_on_a_3x3_mesh_through_Gamma_eV": [-4.92, -3.63]}, "other_runs": "Those of the lone adatom, the clean slab and the other references are in this pair's record of two atoms, and each smaller cluster's in its own.", "notes_on_the_results": {"doubts": ["The lone adatom is only metastable. A separate search found one that stretches or opens a bond of the surface, and is more strongly bound by 0.49 eV in r²SCAN+rVV10 (82% of its binding), 0.33 eV in PBEsol (73% of its binding) and 0.26 eV in rev-vdW-DF2 (65% of its binding).", "With 4 and 5 Mg a learned potential gave a lower structure that came too near its periodic image, such as an endless chain, so a larger cell may hold a lower and longer shape.", "With 4 and 5 Mg a reacted structure lies lower in r²SCAN+rVV10, so the intact ones that the energies use are only metastable.", "The program questioned the state or energy of the flat cluster of 4 in HSE06+D3(BJ) (dispersion_reference_change)."]}, "run_times": ["relaxations with a learned potential, and not DFT, 5 runs (77 atoms): 1 to 17 s each on one shared H100.", "search for a cluster's structures on the learned potential PET-MAD-S v1.6.0 (77 atoms): 674 s on 8 vCPUs (AMD EPYC).", "search for a cluster's structures on the learned potential PET-OMat-S v1.0.0 (77 atoms): 361 s on 8 vCPUs (AMD EPYC).", "r²SCAN+rVV10 points of a first look at a cluster, in the DFT code, 7 runs (77 atoms): 57 to 295 s each on 8 vCPUs (AMD EPYC, Intel Xeon).", "r²SCAN+rVV10 points of a first look at a cluster (first steps chosen on PET-OMat-S v1.0.0, corrected to them), in the DFT code, 7 runs (77 atoms): 123 to 280 s each on 8 vCPUs (AMD EPYC, AMD EPYC 9755, Intel Xeon).", "r²SCAN+rVV10 points of a first look at a cluster (first steps chosen on PET-MAD-S v1.6.0, corrected to them), in the DFT code, 6 runs (77 atoms): 131 to 567 s each on 8 vCPUs (AMD EPYC, AMD EPYC 9755, Intel Xeon).", "r²SCAN+rVV10 points that relax a cluster, in the DFT code, 3 runs (77 atoms): 15 to 51 s each on 8 vCPUs (AMD EPYC, Intel Xeon).", "r²SCAN+rVV10 points that relax a cluster (first steps chosen on PET-OMat-S v1.0.0, corrected to them), in the DFT code, 4 runs (77 atoms): 34 to 549 s each on 8 vCPUs (AMD EPYC, Intel Xeon).", "r²SCAN+rVV10 points that relax a cluster, with the search for lower states, in the DFT code, 6 runs (77 atoms): 257 to 997 s each on 16 vCPUs (AMD EPYC, Intel Xeon, Intel Xeon 6975P-C).", "r²SCAN+rVV10 points that relax a cluster, with the search for lower states (first steps chosen on PET-OMat-S v1.0.0, corrected to them), in the DFT code, 3 runs (77 atoms): 265 to 426 s each on 16 vCPUs (AMD EPYC 9755, Intel Xeon, Intel Xeon 6975P-C).", "PBEsol points that relax a cluster, with the search for lower states (first steps chosen on PET-OMat-S v1.0.0, corrected to them), in the DFT code (77 atoms): 173 s on 16 vCPUs (AMD EPYC).", "rev-vdW-DF2 points that relax a cluster, with the search for lower states (first steps chosen on PET-OMat-S v1.0.0, corrected to them), in the DFT code (77 atoms): 204 s on 16 vCPUs (AMD EPYC).", "r²SCAN+rVV10 single points of a cluster lifted off its slab, with the search for lower states, in the DFT code, 2 runs (5 atoms): 224 to 786 s each on 8 vCPUs (Intel Xeon).", "PBEsol points that relax a cluster, with the search for lower states, in the DFT code (77 atoms): 321 s on 16 vCPUs (AMD EPYC).", "rev-vdW-DF2 points that relax a cluster, with the search for lower states, in the DFT code (77 atoms): 333 s on 16 vCPUs (Intel Xeon)."]}